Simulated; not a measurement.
{"material": "I-42d AgAlTe₂(110) on P6₃/mmc Al₅C₃N(0001)", "family": "junctions of semiconductors and insulators", "design": {"substrate": "Al5C3N", "film": "AgAlTe2", "fit": 1}, "method": "One abrupt interface between two stoichiometric slabs in vacuum, at 0 K, with the film strained to the substrate. Indices are on the axes of each space group's standard setting. Each crystal was relaxed beforehand in r²SCAN+rVV10 in VASP. The learned potential PET-MAD ranked its faces and endings, and with D3 chose the arrangement, and but for magnetic metals and some other magnets set the film's thinning and inner displacements and each slab's far face, which DFT holds as they are. r²SCAN+rVV10 in our DFT code (PAW, 480 eV, dipole correction) relaxed up to 6 Å on each side of the interface, and the same atoms of each slab alone, for up to three pairs of endings. The values are those of the pair with the highest work of separation less the cost of its two cuts, which is the potential's less what the bare slabs gain in DFT. Band edges are those of the unstrained bulk crystals in HSE06, plus any spin–orbit shift from r²SCAN in VASP, lined up by the atoms' potentials in each slab's middle, and followed to the interface along any field there.", "check_against_measurements": {"summary": "The valence offsets were compared with published measurements on 103 pairs, whatever face was measured, and the conduction offsets on 40, many of them derived from measured gaps. They were 0.91 and 0.93 eV off (root mean square). Half of the valence offsets were within 0.38 eV, but 19 missed by over 1 eV, and the worst by 3.9 eV. Sorted afterwards, those with a face that is said to be made neutral by a partly filled plane, or with a warning of a field, did no better than predicting no change, and those with a gap of over 6 eV were about 1.2 eV off. The work and the dipole are unchecked. About a fifth of the library was added after this comparison: most of its magnets, ordered alloys and semimetals, every crystal of over 24 atoms, and those with Pr, Nd or a noble gas.", "properties": {"valence offset": {"bar": "missed, with a mean error in a change of 0.92 eV, against a bar of 0.35 and 1.76 for predicting no change", "least_change_taken_as_resolved": "0.95 eV"}, "conduction offset": {"bar": "missed, with a mean error in a change of 0.70 eV, against a bar of 0.35 and 1.42 for predicting no change", "least_change_taken_as_resolved": "0.95 eV"}}}, "known_limit": "Our DFT code often warns that a k-mesh, which is shifted off Γ, lacks the crystal's symmetry. For 107 bulk crystals with that warning, the HSE06 gaps were within 0.1 eV of VASP's. Its effect on the slabs is untested.", "warnings": ["Nothing tests how far the two crystals would react in time, or whether this interface could be grown. Other faces, endings or oxygen contents can give very different values."], "substrate": {"formula": "Al5C3N", "space_group": "P6_3/mmc", "lattice_lengths_A": [3.322, 3.322, 20.757], "face": "(0001)", "cells_in_the_ending": 1, "outer_planes_before_relaxing": "AlC, Al at 2.2 Å", "on_the_relaxed_bare_face": "each element's outermost atom lies at a depth of 0.0 Å for Al, 0.2 Å for C and 8.4 Å for N", "hse06_gap_eV": 2.3, "r2scan_rvv10_gap_without_spin_orbit_coupling_eV": 1.8, "spin_orbit_coupling_included": false, "bare_ionisation_energy_eV": 4.83, "bare_electron_affinity_eV": 2.53}, "film": {"formula": "AgAlTe2", "space_group": "I-42d", "lattice_lengths_A": [6.338, 6.338, 12.03], "face": "(110)", "cells_in_the_ending": 1, "outer_planes_before_relaxing": "AgAlTe₂, AgAlTe₂ at 2.3 Å", "on_the_relaxed_bare_face": "each element's outermost atom lies at a depth of 0.0 Å for Te, 1.2 Å for Al and 1.3 Å for Ag", "note": "The lattice lengths are the unstrained crystal's, and the bare levels the strained film's.", "hse06_gap_eV": 1.96, "r2scan_rvv10_gap_without_spin_orbit_coupling_eV": 1.71, "spin_orbit_coupling_included": true, "bare_ionisation_energy_eV": 5.47, "bare_electron_affinity_eV": 3.51}, "fit": "2 cells of AgAlTe₂(110) on 11 of Al₅C₃N(0001), with [1-10] along [5-4-10], in 105.1 Å² and 270 atoms; the film is strained by +1.5% and −3.9% in the plane and +1.1% along its normal", "values": {"valence_offset_eV": 0.69, "conduction_offset_eV": 0.35, "work_of_separation_J_per_m2": 0.37, "shortest_distance_across_A": 2.06, "interface_dipole_eV": 1.33, "alignment": "staggered (type II), with the lower conduction edge in Al₅C₃N and the higher valence edge in AgAlTe₂"}, "standard_errors": {}, "definitions": {"valence_offset_eV": "The film's valence edge less the substrate's.", "conduction_offset_eV": "The film's conduction edge less the substrate's.", "work_of_separation_J_per_m2": "The energy to part the interface into two relaxed slabs, with the film still strained.", "shortest_distance_across_A": "The shortest distance between an atom of the substrate and one of the film.", "interface_dipole_eV": "How far joining raises the film's levels against the substrate's, from where a common vacuum level puts them."}, "search": ["the learned potential PET-MAD, with D3's dispersion, relaxed 32 placings of 2 pairs of endings, and has a work of separation of 0.37 J/m² for this one", "Al₅C₃N ends, before relaxing and in one cell of its face, in AlC, Al at 2.2 Å", "AgAlTe₂ ends, before relaxing and in one cell of its face, in AgAlTe₂, AgAlTe₂ at 2.3 Å"], "other_endings": ["in the same DFT with Al₅C₃N ending in AlN, AlC at 2.1 Å, which ranks 0.14 J/m² behind: valence offset +0.52 eV, conduction offset +0.18 eV, dipole +0.72 eV and work of separation 0.23 J/m², with a bare ionisation energy of 5.27 eV for Al₅C₃N and Al–N nearest across (its joined cell's furthest atom, of Ag, moved 0.94 Å)"], "bonding": "shortest distance across 2.06 Å (Al–C, the film's atom first); contacts within 1.17 times their covalent radii and 0.7 Å of both atoms' shortest: Al–C 1.9 per nm² at 2.06–2.08 Å, Ag–C 1.0 per nm² at 2.37 Å, Al–Al 1.0 per nm² at 2.70 Å, Te–Al 3.8 per nm² at 2.73–2.99 Å, Ag–Al 1.9 per nm² at 2.76–2.97 Å", "structure": {"cell_A": [[-1.661, 8.631, 0.0], [-11.628, -2.877, 0.0], [0.0, 0.0, 53.76]], "symbols": "Al N Al C Al C Al C Al Al N Al C Al C Al C Al Al N Al C Al C Al C Al Al N Al C Al C Al C Al Al N Al C Al C Al C Al Al N Al C Al C Al C Al Al N Al C Al C Al C Al Al N Al C Al C Al C Al Al N Al C Al C Al C Al Al N Al C Al C Al C Al Al N Al C Al C Al C Al Al N Al C Al C Al C Al Al N Al C Al C Al C Al Al N Al C Al C Al C Al Al N Al C Al C Al C Al Al N Al C Al C Al C Al Al N Al C Al C Al C Al Al N Al C Al C Al C Al Al N Al C Al C Al C Al Al N Al C Al C Al C Al Al N Al C Al C Al C Al Al N Al C Al C Al C Al Te Ag Al Te Te Ag Al Te Te Ag Al Te Te Ag Al Te Te Ag Al Te Te Ag Al Te Te Ag Al Te Te Ag Al Te Te Ag Al Te Te Ag Al Te Te Ag Al Te Te Ag Al Te Te Ag Al Te Te Ag Al Te Te Ag Al Te Te Ag Al Te Te Ag Al Te Te Ag Al Te", "substrate_atoms": 198, "positions_from_the_learned_potential_A": [[-8.3, 0.96, 7.03], [-9.96, -0.0, 6.89], [-9.97, -0.0, 8.92], [-8.3, 0.96, 9.24], [-8.31, 0.96, 11.15], [-9.97, -0.0, 12.14], [-9.97, 1.92, 13.13], [-9.97, 1.92, 15.05], [-9.97, -0.0, 15.34], [-9.97, 1.92, 17.33], [-9.97, -0.0, 17.33], [-9.97, -0.0, 19.32], [-9.97, 1.92, 19.61], [-9.99, 1.96, 21.52], [-9.98, -0.04, 22.53], [-8.31, 0.97, 23.41], [-8.31, 0.95, 25.29], [-9.96, 0.09, 25.67], [-9.97, 3.83, 7.03], [-11.63, 2.87, 6.89], [-11.63, 2.87, 8.92], [-9.96, 3.83, 9.24], [-9.97, 3.84, 11.15], [-11.63, 2.88, 12.14], [-11.63, 4.8, 13.13], [-11.63, 4.8, 15.05], [-11.63, 2.88, 15.34], [-11.63, 4.8, 17.33], [-11.63, 2.88, 17.33], [-11.63, 2.88, 19.32], [-11.63, 4.8, 19.61], [-11.61, 4.81, 21.53], [-11.61, 2.88, 22.49], [-9.95, 3.86, 23.56], [-9.96, 3.85, 25.5], [-11.63, 2.87, 25.66], [-4.98, 0.96, 7.03], [-6.64, -0.0, 6.89], [-6.64, -0.0, 8.92], [-4.98, 0.96, 9.24], [-4.98, 0.96, 11.15], [-6.64, -0.0, 12.14], [-6.64, 1.92, 13.13], [-6.64, 1.92, 15.05], [-6.64, -0.0, 15.34], [-6.64, 1.92, 17.33], [-6.64, -0.0, 17.33], [-6.64, -0.0, 19.32], [-6.64, 1.92, 19.61], [-6.62, 1.93, 21.53], [-6.63, 0.01, 22.49], [-4.98, 0.93, 23.54], [-4.98, 0.94, 25.52], [-6.71, -0.01, 25.65], [-6.64, 3.83, 7.03], [-8.3, 2.87, 6.89], [-8.3, 2.87, 8.92], [-6.64, 3.83, 9.24], [-6.64, 3.84, 11.15], [-8.31, 2.88, 12.14], [-8.31, 4.8, 13.13], [-8.31, 4.8, 15.05], [-8.31, 2.88, 15.34], [-8.31, 4.8, 17.33], [-8.31, 2.88, 17.33], [-8.31, 2.88, 19.32], [-8.31, 4.8, 19.61], [-8.27, 4.76, 21.53], [-8.29, 2.91, 22.54], [-6.67, 3.84, 23.61], [-6.63, 3.86, 25.71], [-8.39, 2.78, 25.87], [-8.3, 6.71, 7.03], [-9.96, 5.75, 6.89], [-9.97, 5.75, 8.92], [-8.3, 6.71, 9.24], [-8.31, 6.71, 11.15], [-9.97, 5.75, 12.14], [-8.31, -0.96, 13.13], [-8.31, -0.96, 15.05], [-9.97, 5.75, 15.34], [-8.31, -0.96, 17.33], [-9.97, 5.75, 17.33], [-9.97, 5.75, 19.32], [-8.31, -0.96, 19.61], [-8.35, -0.98, 21.52], [-10.01, 5.77, 22.56], [-8.34, 6.71, 23.45], [-8.34, 6.73, 25.34], [-9.89, 5.74, 25.97], [-1.66, 0.96, 7.03], [-3.32, -0.0, 6.89], [-3.32, -0.0, 8.92], [-1.66, 0.96, 9.24], [-1.66, 0.96, 11.15], [-3.32, -0.0, 12.14], [-3.32, 1.92, 13.13], [-3.32, 1.92, 15.05], [-3.32, -0.0, 15.34], [-3.32, 1.92, 17.33], [-3.32, -0.0, 17.33], [-3.32, -0.0, 19.32], [-3.32, 1.92, 19.61], [-3.31, 1.91, 21.53], [-3.34, 0.0, 22.51], [-1.64, 0.98, 23.49], [-1.65, 0.99, 25.38], [-3.25, -0.0, 25.7], [-3.32, 3.83, 7.03], [-4.98, 2.87, 6.89], [-4.98, 2.87, 8.92], [-3.32, 3.83, 9.24], [-3.32, 3.84, 11.15], [-4.98, 2.88, 12.14], [-4.98, 4.8, 13.13], [-4.98, 4.8, 15.05], [-4.98, 2.88, 15.34], [-4.98, 4.8, 17.33], [-4.98, 2.88, 17.33], [-4.98, 2.88, 19.32], [-4.98, 4.8, 19.61], [-4.99, 4.79, 21.54], [-5.01, 2.87, 22.6], [-3.29, 3.84, 23.51], [-3.29, 3.85, 25.43], [-4.89, 2.88, 25.7], [-4.98, 6.71, 7.03], [-6.64, 5.75, 6.89], [-6.64, 5.75, 8.92], [-4.98, 6.71, 9.24], [-4.98, 6.71, 11.15], [-6.64, 5.75, 12.14], [-4.98, -0.96, 13.13], [-4.98, -0.96, 15.05], [-6.64, 5.75, 15.34], [-4.98, -0.96, 17.33], [-6.64, 5.75, 17.33], [-6.64, 5.75, 19.32], [-4.98, -0.96, 19.61], [-4.99, -0.94, 21.52], [-6.65, 5.72, 22.55], [-4.97, 6.72, 23.5], [-4.95, 6.73, 25.44], [-6.65, 5.89, 25.67], [-9.97, -1.92, 7.03], [-13.29, 5.75, 6.89], [-13.29, 5.75, 8.92], [-9.96, -1.92, 9.24], [-9.97, -1.92, 11.15], [0.0, 0.0, 12.14], [-11.63, -0.96, 13.13], [-11.63, -0.96, 15.05], [0.0, 0.0, 15.34], [-11.63, -0.96, 17.33], [0.0, 0.0, 17.33], [0.0, 0.0, 19.32], [-11.63, -0.96, 19.61], [-11.6, -0.97, 21.52], [-11.6, -2.86, 22.53], [-9.99, -1.94, 23.61], [-10.0, -1.9, 25.95], [-1.81, 8.51, 25.84], [-11.63, 0.96, 7.03], [-1.66, 2.87, 6.89], [-1.66, 2.87, 8.92], [-11.63, 0.96, 9.24], [-11.63, 0.96, 11.15], [-1.66, 2.88, 12.14], [-1.66, 4.8, 13.13], [-1.66, 4.8, 15.05], [-1.66, 2.88, 15.34], [-1.66, 4.8, 17.33], [-1.66, 2.88, 17.33], [-1.66, 2.88, 19.32], [-1.66, 4.8, 19.61], [-1.66, 4.79, 21.51], [-1.67, 2.88, 22.48], [-11.65, 0.96, 23.48], [-11.62, 0.97, 25.38], [-1.64, 2.89, 25.8], [-1.66, 6.71, 7.03], [-3.32, 5.75, 6.89], [-3.32, 5.75, 8.92], [-1.66, 6.71, 9.24], [-1.66, 6.71, 11.15], [-3.32, 5.75, 12.14], [-3.32, 7.67, 13.13], [-3.32, 7.67, 15.05], [-3.32, 5.75, 15.34], [-3.32, 7.67, 17.33], [-3.32, 5.75, 17.33], [-3.32, 5.75, 19.32], [-3.32, 7.67, 19.61], [-3.33, 7.67, 21.52], [-3.33, 5.75, 22.48], [-1.65, 6.71, 23.44], [-1.64, 6.68, 25.33], [-3.29, 5.76, 25.67], [-1.43, 3.13, 46.87], [-12.4, 2.53, 45.58], [-11.73, -1.41, 45.54], [-2.37, 7.66, 46.19], [-9.6, -1.08, 44.08], [-2.36, 2.85, 44.28], [-8.67, 1.38, 44.01], [-3.81, 0.39, 43.83], [-2.22, 7.51, 41.83], [-11.1, -1.47, 41.76], [-11.94, 2.88, 41.74], [-1.41, 3.37, 41.65], [-3.9, 0.49, 39.57], [-8.61, 1.41, 39.47], [-2.8, 2.88, 39.49], [-9.7, -1.13, 39.39], [-1.39, 3.19, 37.3], [-11.93, 2.85, 37.23], [-11.11, -1.44, 37.21], [-2.24, 7.68, 37.12], [-9.72, -0.95, 35.04], [-2.79, 2.85, 34.93], [-8.62, 1.44, 34.96], [-3.88, 0.31, 34.86], [-2.26, 7.52, 32.79], [-11.14, -1.43, 32.67], [-12.01, 2.85, 32.73], [-1.52, 3.35, 32.55], [-3.99, 0.39, 30.36], [-8.67, 1.19, 30.99], [-2.77, 2.73, 30.31], [-9.58, -1.28, 30.36], [-0.98, 3.06, 28.43], [-12.4, 2.88, 28.71], [-10.64, -1.7, 27.92], [-2.34, 7.9, 28.49], [-8.08, 6.01, 46.87], [-5.76, -0.35, 45.58], [-6.75, 4.35, 45.54], [-7.35, 1.9, 46.19], [-4.62, 4.67, 44.08], [-9.0, 5.72, 44.28], [-3.68, 7.14, 44.01], [-10.45, 3.27, 43.83], [-7.21, 1.75, 41.83], [-6.11, 4.28, 41.76], [-5.3, 0.0, 41.74], [-8.05, 6.24, 41.65], [-10.55, 3.37, 39.57], [-3.62, 7.16, 39.47], [-9.45, 5.75, 39.49], [-4.71, 4.63, 39.39], [-8.04, 6.07, 37.3], [-5.28, -0.03, 37.23], [-6.13, 4.32, 37.21], [-7.22, 1.93, 37.12], [-4.73, 4.81, 35.04], [-9.44, 5.72, 34.93], [-3.63, 7.19, 34.96], [-10.53, 3.19, 34.86], [-7.01, 1.95, 32.96], [-5.71, 4.48, 32.31], [-5.29, 0.05, 32.65], [-7.86, 6.22, 32.72], [-10.47, 3.27, 30.69], [-3.93, 6.85, 30.71], [-9.36, 5.63, 30.69], [-4.68, 4.43, 29.7], [-8.2, 6.05, 28.41], [-5.19, 0.71, 27.82], [-6.67, 3.99, 27.78], [-7.71, 1.77, 28.45]], "relaxed_positions_A": [[-8.3, 0.96, 7.03], [-9.96, -0.0, 6.89], [-9.97, -0.0, 8.92], [-8.3, 0.96, 9.24], [-8.31, 0.96, 11.15], [-9.97, 0.0, 12.14], [-9.97, 1.92, 13.13], [-9.97, 1.92, 15.05], [-9.97, 0.0, 15.34], [-9.97, 1.92, 17.33], [-9.97, 0.0, 17.33], [-9.97, 0.0, 19.32], [-9.97, 1.92, 19.61], [-10.0, 1.97, 21.53], [-9.98, -0.04, 22.53], [-8.32, 0.97, 23.43], [-8.32, 0.95, 25.3], [-9.96, 0.1, 25.7], [-9.97, 3.83, 7.03], [-11.63, 2.87, 6.89], [-11.63, 2.87, 8.92], [-9.96, 3.83, 9.24], [-9.97, 3.84, 11.15], [-11.63, 2.88, 12.14], [-11.63, 4.8, 13.13], [-11.63, 4.8, 15.05], [-11.63, 2.88, 15.34], [-11.63, 4.8, 17.33], [-11.63, 2.88, 17.33], [-11.63, 2.88, 19.32], [-11.63, 4.8, 19.61], [-11.61, 4.82, 21.53], [-11.61, 2.89, 22.48], [-9.96, 3.86, 23.58], [-9.97, 3.85, 25.51], [-11.64, 2.87, 25.7], [-4.98, 0.96, 7.03], [-6.64, -0.0, 6.89], [-6.64, -0.0, 8.92], [-4.98, 0.96, 9.24], [-4.98, 0.96, 11.15], [-6.64, 0.0, 12.14], [-6.64, 1.92, 13.13], [-6.64, 1.92, 15.05], [-6.64, 0.0, 15.34], [-6.64, 1.92, 17.33], [-6.64, 0.0, 17.33], [-6.64, 0.0, 19.32], [-6.64, 1.92, 19.61], [-6.62, 1.93, 21.54], [-6.63, 0.01, 22.49], [-4.97, 0.93, 23.55], [-4.98, 0.94, 25.52], [-6.71, -0.01, 25.67], [-6.64, 3.83, 7.03], [-8.3, 2.87, 6.89], [-8.3, 2.87, 8.92], [-6.64, 3.83, 9.24], [-6.64, 3.84, 11.15], [-8.31, 2.88, 12.14], [-8.31, 4.8, 13.13], [-8.31, 4.8, 15.05], [-8.31, 2.88, 15.34], [-8.31, 4.8, 17.33], [-8.31, 2.88, 17.33], [-8.31, 2.88, 19.32], [-8.31, 4.8, 19.61], [-8.27, 4.76, 21.54], [-8.29, 2.91, 22.54], [-6.66, 3.84, 23.62], [-6.64, 3.87, 25.72], [-8.4, 2.77, 25.9], [-8.3, 6.71, 7.03], [-9.96, 5.75, 6.89], [-9.97, 5.75, 8.92], [-8.3, 6.71, 9.24], [-8.31, 6.71, 11.15], [-9.97, 5.75, 12.14], [-8.31, -0.96, 13.13], [-8.31, -0.96, 15.05], [-9.97, 5.75, 15.34], [-8.31, -0.96, 17.33], [-9.97, 5.75, 17.33], [-9.97, 5.75, 19.32], [-8.31, -0.96, 19.61], [-8.36, -0.98, 21.53], [-10.01, 5.77, 22.57], [-8.35, 6.72, 23.46], [-8.34, 6.73, 25.34], [-9.87, 5.73, 26.0], [-1.66, 0.96, 7.03], [-3.32, -0.0, 6.89], [-3.32, -0.0, 8.92], [-1.66, 0.96, 9.24], [-1.66, 0.96, 11.15], [-3.32, 0.0, 12.14], [-3.32, 1.92, 13.13], [-3.32, 1.92, 15.05], [-3.32, 0.0, 15.34], [-3.32, 1.92, 17.33], [-3.32, 0.0, 17.33], [-3.32, 0.0, 19.32], [-3.32, 1.92, 19.61], [-3.31, 1.91, 21.53], [-3.33, -0.0, 22.51], [-1.64, 0.98, 23.5], [-1.66, 0.99, 25.39], [-3.26, -0.0, 25.71], [-3.32, 3.83, 7.03], [-4.98, 2.87, 6.89], [-4.98, 2.87, 8.92], [-3.32, 3.83, 9.24], [-3.32, 3.84, 11.15], [-4.98, 2.88, 12.14], [-4.98, 4.8, 13.13], [-4.98, 4.8, 15.05], [-4.98, 2.88, 15.34], [-4.98, 4.8, 17.33], [-4.98, 2.88, 17.33], [-4.98, 2.88, 19.32], [-4.98, 4.8, 19.61], [-5.0, 4.79, 21.54], [-5.01, 2.87, 22.6], [-3.29, 3.84, 23.52], [-3.3, 3.85, 25.44], [-4.89, 2.87, 25.72], [-4.98, 6.71, 7.03], [-6.64, 5.75, 6.89], [-6.64, 5.75, 8.92], [-4.98, 6.71, 9.24], [-4.98, 6.71, 11.15], [-6.64, 5.75, 12.14], [-4.98, -0.96, 13.13], [-4.98, -0.96, 15.05], [-6.64, 5.75, 15.34], [-4.98, -0.96, 17.33], [-6.64, 5.75, 17.33], [-6.64, 5.75, 19.32], [-4.98, -0.96, 19.61], [-4.99, -0.93, 21.53], [-6.65, 5.72, 22.55], [-4.96, 6.71, 23.51], [-4.96, 6.72, 25.44], [-6.66, 5.89, 25.68], [-9.97, -1.92, 7.03], [-13.29, 5.75, 6.89], [-13.29, 5.75, 8.92], [-9.96, -1.92, 9.24], [-9.97, -1.92, 11.15], [0.0, 0.0, 12.14], [-11.63, -0.96, 13.13], [-11.63, -0.96, 15.05], [0.0, 0.0, 15.34], [-11.63, -0.96, 17.33], [0.0, 0.0, 17.33], [0.0, 0.0, 19.32], [-11.63, -0.96, 19.61], [-11.6, -0.97, 21.53], [-11.6, -2.86, 22.54], [-9.99, -1.94, 23.65], [-10.01, -1.91, 25.95], [-1.82, 8.5, 25.88], [-11.63, 0.96, 7.03], [-1.66, 2.87, 6.89], [-1.66, 2.87, 8.92], [-11.63, 0.96, 9.24], [-11.63, 0.96, 11.15], [-1.66, 2.88, 12.14], [-1.66, 4.8, 13.13], [-1.66, 4.8, 15.05], [-1.66, 2.88, 15.34], [-1.66, 4.8, 17.33], [-1.66, 2.88, 17.33], [-1.66, 2.88, 19.32], [-1.66, 4.8, 19.61], [-1.67, 4.79, 21.51], [-1.66, 2.88, 22.48], [-11.64, 0.96, 23.49], [-11.62, 0.97, 25.38], [-1.64, 2.88, 25.82], [-1.66, 6.71, 7.03], [-3.32, 5.75, 6.89], [-3.32, 5.75, 8.92], [-1.66, 6.71, 9.24], [-1.66, 6.71, 11.15], [-3.32, 5.75, 12.14], [-3.32, 7.67, 13.13], [-3.32, 7.67, 15.05], [-3.32, 5.75, 15.34], [-3.32, 7.67, 17.33], [-3.32, 5.75, 17.33], [-3.32, 5.75, 19.32], [-3.32, 7.67, 19.61], [-3.34, 7.67, 21.53], [-3.33, 5.75, 22.48], [-1.65, 6.71, 23.45], [-1.64, 6.68, 25.33], [-3.29, 5.76, 25.71], [-1.44, 3.13, 46.91], [-12.41, 2.52, 45.62], [-11.74, -1.41, 45.58], [-2.38, 7.65, 46.23], [-9.61, -1.09, 44.12], [-2.37, 2.84, 44.32], [-8.68, 1.38, 44.05], [-3.82, 0.39, 43.87], [-2.24, 7.51, 41.87], [-11.11, -1.47, 41.8], [-11.96, 2.88, 41.78], [-1.42, 3.36, 41.69], [-3.92, 0.49, 39.61], [-8.62, 1.41, 39.51], [-2.82, 2.87, 39.53], [-9.71, -1.13, 39.43], [-1.41, 3.19, 37.34], [-11.94, 2.84, 37.27], [-11.13, -1.44, 37.25], [-2.25, 7.68, 37.16], [-9.73, -0.95, 35.08], [-2.81, 2.84, 34.97], [-8.63, 1.43, 35.0], [-3.89, 0.31, 34.9], [-2.28, 7.51, 32.81], [-11.15, -1.43, 32.7], [-12.01, 2.85, 32.75], [-1.52, 3.35, 32.59], [-3.99, 0.4, 30.39], [-8.67, 1.17, 31.04], [-2.76, 2.74, 30.33], [-9.58, -1.29, 30.39], [-0.95, 3.06, 28.46], [-12.37, 2.86, 28.73], [-10.6, -1.74, 27.94], [-2.33, 7.88, 28.53], [-8.09, 6.0, 46.91], [-5.77, -0.35, 45.62], [-6.76, 4.34, 45.58], [-7.37, 1.9, 46.23], [-4.63, 4.67, 44.12], [-9.01, 5.72, 44.32], [-3.69, 7.14, 44.05], [-10.47, 3.27, 43.87], [-7.22, 1.75, 41.87], [-6.13, 4.28, 41.8], [-5.31, -0.0, 41.78], [-8.06, 6.24, 41.69], [-10.56, 3.36, 39.61], [-3.64, 7.16, 39.51], [-9.46, 5.75, 39.53], [-4.72, 4.63, 39.43], [-8.05, 6.07, 37.34], [-5.29, -0.03, 37.27], [-6.14, 4.31, 37.25], [-7.23, 1.92, 37.16], [-4.75, 4.8, 35.08], [-9.45, 5.72, 34.97], [-3.65, 7.19, 35.0], [-10.54, 3.19, 34.9], [-7.02, 1.96, 32.99], [-5.69, 4.49, 32.28], [-5.31, 0.05, 32.69], [-7.84, 6.2, 32.78], [-10.46, 3.26, 30.72], [-3.97, 6.84, 30.78], [-9.35, 5.63, 30.75], [-4.66, 4.45, 29.68], [-8.19, 6.07, 28.45], [-5.19, 0.68, 27.86], [-6.68, 3.98, 27.77], [-7.69, 1.76, 28.5]], "largest_force_eV_per_A": 0.025}, "run_times": ["structure search with the learned potential PET-MAD and D3 (270 atoms): 829 s on 16 vCPUs (AMD EPYC).", "r²SCAN+rVV10 potentials and edges of a bulk crystal in our DFT code, 2 runs (8 to 18 atoms): 5 to 10 s each on 16 vCPUs (AMD EPYC).", "HSE06 band edges of a bulk crystal in our DFT code, 2 runs (8 to 18 atoms): 8 to 17 s each on 16 vCPUs (AMD EPYC).", "r²SCAN+rVV10 relaxation of a slab in our DFT code, 5 runs (72 to 270 atoms): 76 to 1,243 s each on 16 vCPUs (AMD EPYC, Intel Xeon).", "r²SCAN+rVV10 single point of a slab in our DFT code, 5 runs (72 to 270 atoms): 52 to 707 s each on 16 vCPUs (AMD EPYC, Intel Xeon)."]}